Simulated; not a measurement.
{"formula": "La3Ga5GeO14", "space_group": "P321", "property": "band gap", "method": {"name": "HSE06, without phonons or spin–orbit coupling, but for the values that name the coupling", "program": "dft"}, "values": {"band_gap_eV": 5.23, "gap_type": "indirect, but nearly direct", "valence_top_at": "A", "conduction_bottom_at": "Γ", "least_direct_gap_eV": 5.25, "least_direct_gap_at": "Γ", "band_gap_with_spin_orbit_eV": 5.22}, "structure": {"cell": {"a": 8.234, "c": 5.067}, "sites": [["La", "3e", 0.4231, 0, 0], ["Ga", "2d", "1/3", "2/3", 0.4692], ["Ga", "3f", 0.7635, 0, 0.5], ["Ge", "1a", 0, 0, 0], ["O", "2d", "1/3", "2/3", 0.8245], ["O", "6g", 0.0785, 0.2122, 0.7731], ["O", "6g", 0.1491, 0.6946, 0.3064]], "relaxed_in": "r²SCAN", "starting_structure": "a guess, made by putting other elements into another crystal's structure, and relaxing or resizing it with learned potentials"}, "ground_state": {"method": "r²SCAN", "program": "dft", "energy_above_hull_meV_per_atom": 0, "band_gap_eV": 4.14, "magnetic_order": "none"}, "notes_on_the_results": {"notes": ["The gap with spin–orbit coupling is HSE06's, less the 0.01 eV that the coupling takes from the gap in r²SCAN on this structure."], "on_the_method": {"known_error": "In our tests on crystals other than halides to which it gave 4 to 6 eV, HSE06 missed 14 measured band gaps by 0.4 eV on average, nearly always too narrow, and 28 edges of absorption by as much, either way."}}, "run_times": {"this_property": ["HSE06 single point with band energies (23 atoms, 36 k-points, bands at 4 k-points): 44 s on 16 vCPUs (AMD EPYC).", "r²SCAN+SOC single point with band energies (23 atoms, 36 k-points, with a search for the band edges over many further k-points): 71 s on 16 vCPUs (AMD EPYC).", "Together these used 31 vCPU-minutes.", "Of these, the runs added for a study of the band edges with spin–orbit coupling (methods run: r²SCAN+SOC) used 19 vCPU-minutes.", "A calculation may also rest on runs that weren't added for it."]}}